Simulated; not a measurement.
{"material": "F-43m GaN(110) on F-43m YPtSb(110)", "family": "junctions of semiconductors and insulators", "design": {"substrate": "YPtSb", "film": "GaN F-43m", "fit": 1}, "method": "One abrupt interface between two stoichiometric slabs in vacuum, at 0 K, with the film strained to the substrate. Indices are on the axes of each space group's standard setting. Each crystal was relaxed beforehand in r²SCAN+rVV10 in VASP. The learned potential PET-MAD ranked its faces and endings, and with D3 chose the arrangement, and but for magnetic metals and some other magnets set the film's thinning and inner displacements and each slab's far face, which DFT holds as they are. r²SCAN+rVV10 in our DFT code (PAW, 480 eV, dipole correction) relaxed up to 6 Å on each side of the interface, and the same atoms of each slab alone, for up to three pairs of endings. The values are those of the pair with the highest work of separation less the cost of its two cuts, which is the potential's less what the bare slabs gain in DFT. Band edges are those of the unstrained bulk crystals in HSE06, plus any spin–orbit shift from r²SCAN in VASP, lined up by the atoms' potentials in each slab's middle, and followed to the interface along any field there.", "check_against_measurements": {"summary": "The valence offsets were compared with published measurements on 103 pairs, whatever face was measured, and the conduction offsets on 40, many of them derived from measured gaps. They were 0.91 and 0.93 eV off (root mean square). Half of the valence offsets were within 0.38 eV, but 19 missed by over 1 eV, and the worst by 3.9 eV. Sorted afterwards, those with a face that is said to be made neutral by a partly filled plane, or with a warning of a field, did no better than predicting no change, and those with a gap of over 6 eV were about 1.2 eV off. The work and the dipole are unchecked. About a fifth of the library was added after this comparison: most of its magnets, ordered alloys and semimetals, every crystal of over 24 atoms, and those with Pr, Nd or a noble gas.", "properties": {"valence offset": {"bar": "missed, with a mean error in a change of 0.92 eV, against a bar of 0.35 and 1.76 for predicting no change", "least_change_taken_as_resolved": "0.95 eV"}, "conduction offset": {"bar": "missed, with a mean error in a change of 0.70 eV, against a bar of 0.35 and 1.42 for predicting no change", "least_change_taken_as_resolved": "0.95 eV"}}}, "known_limit": "Our DFT code often warns that a k-mesh, which is shifted off Γ, lacks the crystal's symmetry. For 107 bulk crystals with that warning, the HSE06 gaps were within 0.1 eV of VASP's. Its effect on the slabs is untested.", "warnings": ["Nothing tests how far the two crystals would react in time, or whether this interface could be grown. Other faces, endings or oxygen contents can give very different values."], "substrate": {"formula": "YPtSb", "space_group": "F-43m", "lattice_lengths_A": [6.566, 6.566, 6.566], "face": "(110)", "cells_in_the_ending": 1, "outer_planes_before_relaxing": "YPtSb, YPtSb at 2.3 Å", "on_the_relaxed_bare_face": "each element's outermost atom lies at a depth of 0.0 Å for Sb, 0.1 Å for Y and 0.3 Å for Pt", "hse06_gap_eV": 0.64, "r2scan_rvv10_gap_without_spin_orbit_coupling_eV": 0.53, "spin_orbit_coupling_included": true, "bare_ionisation_energy_eV": 3.65, "bare_electron_affinity_eV": 3.01}, "film": {"formula": "GaN", "space_group": "F-43m", "lattice_lengths_A": [4.497, 4.497, 4.497], "face": "(110)", "cells_in_the_ending": 1, "outer_planes_before_relaxing": "GaN, GaN at 1.6 Å", "on_the_relaxed_bare_face": "each element's outermost atom lies at a depth of 0.0 Å for N and 0.2 Å for Ga", "note": "The lattice lengths are the unstrained crystal's, and the bare levels the strained film's.", "hse06_gap_eV": 3.0, "r2scan_rvv10_gap_without_spin_orbit_coupling_eV": 2.14, "spin_orbit_coupling_included": true, "bare_ionisation_energy_eV": 6.7, "bare_electron_affinity_eV": 3.7}, "fit": "2 cells of GaN(110) on 1 of YPtSb(110), with [001] along [1-10], in 30.5 Å² and 78 atoms; the film is strained by +3.2% and +3.2% in the plane and −1.4% along its normal", "values": {"valence_offset_eV": -2.6, "conduction_offset_eV": -0.24, "work_of_separation_J_per_m2": 1.73, "shortest_distance_across_A": 2.26, "interface_dipole_eV": 0.45, "alignment": "staggered (type II), with the lower conduction edge in GaN and the higher valence edge in YPtSb"}, "standard_errors": {}, "definitions": {"valence_offset_eV": "The film's valence edge less the substrate's.", "conduction_offset_eV": "The film's conduction edge less the substrate's.", "work_of_separation_J_per_m2": "The energy to part the interface into two relaxed slabs, with the film still strained.", "shortest_distance_across_A": "The shortest distance between an atom of the substrate and one of the film.", "interface_dipole_eV": "How far joining raises the film's levels against the substrate's, from where a common vacuum level puts them."}, "search": ["the learned potential PET-MAD, with D3's dispersion, relaxed 32 placings, and has a work of separation of 1.86 J/m² for this one", "YPtSb ends, before relaxing and in one cell of its face, in YPtSb, YPtSb at 2.3 Å", "GaN ends, before relaxing and in one cell of its face, in GaN, GaN at 1.6 Å"], "other_endings": [], "bonding": "shortest distance across 2.26 Å (N–Sb, the film's atom first); contacts within 1.17 times their covalent radii and 0.7 Å of both atoms' shortest: N–Sb 3.3 per nm² at 2.26 Å, N–Y 3.3 per nm² at 2.28 Å, Ga–Pt 3.3 per nm² at 2.44 Å", "structure": {"cell_A": [[4.643, 0.0, 0.0], [0.0, 6.566, 0.0], [0.0, 0.0, 53.76]], "symbols": "Y Pt Sb Y Pt Sb Y Pt Sb Y Pt Sb Y Pt Sb Y Pt Sb Y Pt Sb Y Pt Sb Y Pt Sb Y Pt Sb Ga N Ga N Ga N Ga N Ga N Ga N Ga N Ga N Ga N Ga N Ga N Ga N Ga N Ga N Ga N Ga N Ga N Ga N Ga N Ga N Ga N Ga N Ga N Ga N", "substrate_atoms": 30, "positions_from_the_learned_potential_A": [[2.32, 3.27, 6.75], [0.0, 4.96, 6.95], [2.32, 6.56, 6.65], [0.0, 0.02, 9.07], [2.32, 1.68, 9.05], [4.64, 3.27, 9.08], [2.32, 3.28, 11.39], [0.0, 4.92, 11.39], [2.32, 0.0, 11.39], [0.0, 6.57, 13.71], [2.32, 1.64, 13.71], [0.0, 3.28, 13.71], [2.32, 3.28, 16.03], [0.0, 4.92, 16.03], [2.32, 0.0, 16.03], [0.0, 0.0, 18.36], [2.32, 1.64, 18.36], [0.0, 3.28, 18.36], [2.32, 3.28, 20.68], [0.0, 4.92, 20.68], [2.32, 6.57, 20.68], [0.0, 0.0, 23.0], [2.32, 1.64, 23.0], [0.0, 3.28, 23.0], [2.33, 3.32, 25.3], [4.64, 4.95, 25.29], [2.31, 0.01, 25.32], [4.61, 6.48, 27.75], [2.23, 1.59, 27.5], [4.64, 3.15, 27.8], [0.83, 6.36, 46.9], [1.69, 1.44, 47.11], [2.94, 4.72, 45.63], [4.04, 6.36, 45.6], [0.61, 6.36, 43.99], [1.75, 4.72, 44.02], [2.92, 4.72, 42.46], [4.06, 6.36, 42.45], [0.6, 6.36, 40.89], [1.74, 4.72, 40.89], [2.92, 1.44, 39.32], [4.06, 6.36, 39.32], [0.6, 6.36, 37.75], [1.74, 1.44, 37.75], [2.92, 4.72, 36.18], [4.06, 6.36, 36.18], [0.6, 6.37, 34.64], [1.73, 4.72, 34.62], [2.94, 4.72, 33.12], [4.06, 6.36, 33.06], [0.6, 6.39, 31.49], [1.71, 4.73, 31.5], [3.11, 4.74, 30.23], [4.04, 6.35, 29.96], [0.83, 3.08, 46.9], [1.69, 4.72, 47.11], [2.94, 1.44, 45.63], [4.04, 3.08, 45.6], [0.61, 3.08, 43.99], [1.75, 1.44, 44.02], [2.92, 1.44, 42.46], [4.06, 3.08, 42.45], [0.6, 3.08, 40.89], [1.74, 1.44, 40.89], [2.92, 4.72, 39.32], [4.06, 3.08, 39.32], [0.6, 3.08, 37.75], [1.74, 4.72, 37.75], [2.92, 1.44, 36.18], [4.06, 3.08, 36.18], [0.6, 3.07, 34.64], [1.74, 1.44, 34.61], [2.93, 1.44, 33.06], [4.06, 3.08, 33.05], [0.63, 3.06, 31.5], [1.73, 1.44, 31.49], [2.84, 1.44, 29.88], [4.03, 3.1, 30.0]], "relaxed_positions_A": [[2.32, 3.27, 6.75], [0.0, 4.96, 6.95], [2.32, 6.56, 6.65], [0.0, 0.02, 9.07], [2.32, 1.68, 9.05], [4.64, 3.27, 9.08], [2.32, 3.28, 11.39], [0.0, 4.92, 11.39], [2.32, 0.0, 11.39], [0.0, 6.57, 13.71], [2.32, 1.64, 13.71], [0.0, 3.28, 13.71], [2.32, 3.28, 16.03], [0.0, 4.92, 16.03], [2.32, 0.0, 16.03], [0.0, 0.0, 18.36], [2.32, 1.64, 18.36], [0.0, 3.28, 18.36], [2.32, 3.28, 20.68], [0.0, 4.92, 20.68], [2.32, 6.57, 20.68], [0.0, 0.0, 23.0], [2.32, 1.64, 23.0], [0.0, 3.28, 23.0], [2.3, 3.35, 25.31], [4.62, 4.98, 25.25], [2.29, 0.04, 25.34], [4.6, 6.49, 27.77], [2.21, 1.59, 27.51], [4.61, 3.1, 27.77], [0.88, 6.34, 46.9], [1.73, 1.41, 47.11], [2.99, 4.7, 45.63], [4.09, 6.34, 45.6], [0.66, 6.34, 43.99], [1.79, 4.7, 44.02], [2.97, 4.7, 42.46], [4.11, 6.34, 42.45], [0.65, 6.34, 40.89], [1.78, 4.7, 40.89], [2.97, 1.41, 39.32], [4.11, 6.34, 39.32], [0.65, 6.34, 37.75], [1.78, 1.41, 37.75], [2.97, 4.7, 36.18], [4.11, 6.34, 36.18], [0.65, 6.34, 34.63], [1.78, 4.69, 34.63], [2.98, 4.69, 33.1], [4.11, 6.33, 33.07], [0.65, 6.35, 31.49], [1.76, 4.69, 31.52], [3.12, 4.71, 30.19], [4.09, 6.31, 29.99], [0.88, 3.05, 46.9], [1.73, 4.69, 47.11], [2.99, 1.41, 45.63], [4.09, 3.06, 45.6], [0.66, 3.05, 43.99], [1.79, 1.41, 44.02], [2.97, 1.41, 42.46], [4.11, 3.05, 42.45], [0.65, 3.05, 40.89], [1.78, 1.41, 40.89], [2.97, 4.7, 39.32], [4.11, 3.05, 39.32], [0.65, 3.05, 37.75], [1.78, 4.7, 37.75], [2.97, 1.41, 36.18], [4.11, 3.05, 36.18], [0.65, 3.05, 34.62], [1.79, 1.41, 34.62], [2.97, 1.41, 33.05], [4.11, 3.05, 33.04], [0.66, 3.03, 31.47], [1.77, 1.4, 31.51], [2.85, 1.37, 29.86], [4.06, 3.07, 29.96]], "largest_force_eV_per_A": 0.061}, "run_times": ["structure search with the learned potential PET-MAD and D3 (78 atoms): 194 s on 16 vCPUs (AMD EPYC).", "r²SCAN+rVV10 potentials and edges of a bulk crystal in our DFT code, 2 runs (2 to 3 atoms): 6 s each on 16 vCPUs (AMD EPYC).", "HSE06 band edges of a bulk crystal in our DFT code, 2 runs (2 to 3 atoms): 4 to 9 s each on 16 vCPUs (AMD EPYC).", "r²SCAN+rVV10 relaxation of a slab in our DFT code, 3 runs (30 to 78 atoms): 52 to 271 s each on 16 vCPUs (Intel Xeon).", "r²SCAN+rVV10 single point of a slab in our DFT code, 3 runs (30 to 78 atoms): 38 to 305 s each on 16 vCPUs (Intel Xeon)."]}